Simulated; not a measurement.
{"film": "amorphous In–Ga–Zn oxide (In:Ga:Zn = 5:1:6)", "defect": "two H in an oxygen vacancy", "series": "Pairs of H in oxygen vacancies in amorphous In–Ga–Zn oxide (In:Ga:Zn = 5:1:6), from site to site", "method": "Plane-wave PAW DFT in our DFT code, at the one k-point (¼, ¼, ¼) and at the film's own fixed lattice. r²SCAN found the structures, with the middle of a smooth cutoff at 330 eV in the searches and then at 540 eV. HSE06, DD-PBE0 and HISS are single points at those structures, at 510 eV. DD-PBE0 has 1/ε∞ = 0.256 of exact exchange, by the film's calculated ε∞, and HISS is a double range-separated hybrid. An even number of electrons was relaxed without spin, and then tested for a lower magnetic state in r²SCAN, but in the hybrids only at saddles with a narrow gap. \"HSE06, relaxed\" is no single point, but has each structure converged again in HSE06. At each charge DFT relaxed starting structures about the site, and for a full shell that stayed there a learned potential proposed more. The lowest form at the site was taken, which needn't be the lowest in the cell. Where hops were searched, it then settled, step by step, into any lower minimum that it reaches with its electrons kept, either over less than 0.2 eV or, if that minimum is no hop away, by a way no higher than its lowest hop. Values are for the settled form unless they say otherwise. At charge 0 only forms with both H on metals were searched, and others may lie lower. At +2, which was searched less widely, the pair is H₂, or one H on metal with a hydroxyl near it. A hop moves an O or H by over 1.5 Å to another site, or changes what an H is bonded to. It keeps any trapped electrons at every minimum and saddle on its way, and in r²SCAN has a barrier back of at least 0.15 eV. Its barrier is r²SCAN's highest saddle over the start, with no zero-point energy or correction for images. Where it has several, those within 0.1 eV of that one were tested too, and some lower ones, as where its prefactor is large. Its rate adds the waiting time over any of them that lengthens the wait by a quarter or more in some method. An untested one may still be the slowest. A rate is along that one way, and counts no time in any minimum but the start. A hop's end may fall further. A single hop may be undone, so these aren't the activation energies of diffusion. Climbing-image nudged elastic bands (NEBs) ran towards the likeliest neighbouring minima. A saddle was sought at each hump, and any that converged was relaxed down both sides, until saddles, or NEBs with no hump, joined the two ends, or a few rounds had run. The lowest hops found are given, with each sort of end in turn. Rates are from harmonic transition-state theory with quantum modes and no thermal expansion, times Skodje and Truhlar's tunnelling factor for a parabolic barrier. A prefactor is one saddle's rate divided by exp(−barrier/kT), so it includes the zero-point energy, which the barrier leaves out. Every method's rate has r²SCAN's prefactor, in which any other mode within 15 cm⁻¹ of zero counts as 15. The modes are the whole cell's, at the lower cutoff. Structures and charges are r²SCAN's. In, Ga and Zn count as bonded to O within 2.65, 2.35 and 2.5 Å, and to H within 2.45, 2.2 and 2.25. A bond to O is broken or made if it passes that by 0.15 Å on both sides. Coordinates are in Å from the O, the vacant site, the H or the middle of two H.", "film's_making": "The film is modelled by 7 cubic, periodic and stoichiometric cells of 162 atoms, with no surface and no hydrogen of their own. A learned potential cooled each from a melt, at 10 K/ps from 1,900 to 700 K, at no pressure. 1 more of this film's cells was dropped for beginning to crystallise. r²SCAN relaxed the cells to zero pressure, though a cube keeps a shear stress of about 1 GPa, and aged them: it put a vacancy (neutral, and +2) or a proton at each O, or a hydride beside each metal atom, relaxed, undid that and relaxed again, and kept any form that was over 0.04 eV lower with no O–O or metal–metal bond. A wider search can still find lower ones. A sputtered or ALD film isn't made so, and its structure may differ.", "known_errors": "At 34 sites r²SCAN's search was repeated with twice the effort and another seed. Of their 50 lowest barriers, 37 stayed within 0.05 eV. The rest moved by a median of 24%, and three several-fold, mostly as the defect began in another form. At the full cutoff and with opposite finite differences, 12 hops' r²SCAN prefactors moved by 0.08 of a decade (root mean square; 20%), but the harmonic approximation itself wasn't tested. Converged again in cells eight times as large, in r²SCAN at the lower cutoff, 61 barriers moved by 0.10 eV (root mean square; 12% of their mean), and most where the defect rearranges the film widely. Nine more had saddles whose filled level lay over r²SCAN's conduction edge or within 0.3 eV of it, and at least four of those ionised. Even with their electrons kept at the defect, the nine fell by 25% on average (17% in HSE06 at those structures), and two by over 75%. At the same structures, 31 r²SCAN barriers differed in VASP by 0.05 eV (root mean square; 6%). Against the RPA at the same structures, 36 barriers of defects with H were on average 12% lower in r²SCAN, and 7 to 8% in HSE06 and DD-PBE0, while HISS's scattered by 12%. For 24 of bare vacancies, the root mean square difference was 5% in HSE06 and DD-PBE0, 10% in r²SCAN and 14% in HISS.", "lab_check": "We found no measured barrier or rate that is known to be this defect's, so these values are unchecked. Models of films' anneals and transistors' drift that were built on like calculations have missed their tests against measurements.", "cell": {"atoms": "In30 Ga6 Zn36 O90", "side_Å": 12.73, "film's_density_g/cm³": 6.14}, "site": "cell 7, site 121 (In2Ga), an O that was chosen at random, apart from its cell's others", "charges": [{"charge": "0", "start": {"vacant_O_site_in_the_perfect_film": {"Bader_charge_e": -1.29, "electron's_potential_energy_over_the_mean_at_O_eV": -0.08}, "hydrogen_is": "one H on metal and a hydroxyl", "hydrogen": [{"nearest_O_Å": 2.59, "its_metals": "Ga at 1.55 Å (3 O)", "other_H_Å": 2.962, "Bader_charge_e": -0.43}, {"nearest_O_Å": 0.986, "next_O_Å": 2.78, "between_those_O_Å": 2.92, "nearest_O's_metals": "Zn at 2.03 Å (4 O), In at 2.28 Å (5 O), In at 2.28 Å (5 O)", "other_H_Å": 2.962, "Bader_charge_e": 0.5}], "trapped_electrons": {"of_the_highest_filled_level": "In with 3 O has 28% (and gains 0.91 e)"}}, "search": "61 relaxations at neighbouring places, 24 NEBs and 29 saddles", "ionising": "It can give electrons to the conduction band. In r²SCAN the lowest such way found has its top 0.34 eV over the start. That is only an upper bound, and has no rate, since the band lies well over its true edge at this k-point. That way is lower than any hop that was found at this charge, so in r²SCAN it would probably ionise first.", "hops": [{"hop": "H moves among the metals", "saddles_on_the_way": 1, "places_move,_whichever_atoms_take_them,_by_Å": {"the hydroxyl's O": 0.09, "the proton": 0.09, "the hydride": 2.55}, "film's_change": {"furthest_move": "In by 0.76 Å", "move_over_0.5_Å": "1 In", "bonds_broken": "1 In–O"}, "saddle": {"its_unstable_mode_moves_most": "H", "hydrogen": [{"nearest_O_Å": 2.869, "its_metals": "In at 1.84 Å (3 O), Ga at 2.03 Å (3 O)", "other_H_Å": 2.002, "Bader_charge_e": -0.35}, {"nearest_O_Å": 0.968, "next_O_Å": 2.63, "between_those_O_Å": 2.92, "nearest_O's_metals": "Zn at 2.04 Å (4 O), In at 2.30 Å (5 O), In at 2.36 Å (5 O)", "other_H_Å": 2.002, "Bader_charge_e": 0.54}], "imaginary_wavenumber_cm⁻¹": 499}, "end": {"hydrogen_is": "one H on metal and a hydroxyl", "hydrogen": [{"nearest_O_Å": 2.383, "its_metals": "In at 1.70 Å (3 O)", "other_H_Å": 1.576, "Bader_charge_e": -0.33}, {"nearest_O_Å": 0.968, "next_O_Å": 2.74, "between_those_O_Å": 2.97, "other_H_Å": 1.576, "Bader_charge_e": 0.55}], "trapped_electrons": {"of_the_highest_filled_level": "Ga with 3 O has 20% (and gains 0.66 e), In with 3 O has 15% (and gains 0.54 e)", "closest_of_those_metals": "Ga–In at 2.81 Å, against 3.41 in the perfect film"}}, "end_over_the_start_eV": {"r²SCAN": 0.4, "HSE06": 0.36, "DD-PBE0": 0.34, "HISS": 0.36, "HSE06, relaxed": 0.37}, "barrier_eV": {"r²SCAN": 0.76, "HSE06": 0.92, "DD-PBE0": 0.97, "HISS": 1.18, "HSE06, relaxed": 0.93}, "barrier's_range_across_methods": {"eV": 0.42, "percent_of_their_mean": 44}, "zero-point_change_eV": -0.1, "rates": {"100 °C": {"prefactor_THz": 810.0, "log10_of_the_rate_per_second": {"DD-PBE0": 1.8}, "H's_rate_over_D's": 1.9}, "250 °C": {"prefactor_THz": 470.0, "log10_of_the_rate_per_second": {"DD-PBE0": 5.3}, "H's_rate_over_D's": 1.6}, "400 °C": {"prefactor_THz": 380.0, "log10_of_the_rate_per_second": {"DD-PBE0": 7.3}, "H's_rate_over_D's": 1.5}}, "notes": ["At the saddle, in r²SCAN, HSE06, HISS and relaxed HSE06, the highest filled level lies over the conduction edge or within 0.3 eV of it, so in a larger cell the band may take its electrons."]}, {"hop": "from one H on metal and a hydroxyl to two H on metals", "saddles_on_the_way": 3, "H_moves_Å": [0.21, 2.23], "film's_change": {"furthest_move": "O by 1.10 Å", "move_over_0.5_Å": "1 O and 1 Zn", "bonds_broken": "1 In–O", "bonds_made": "1 In–O"}, "saddle": {"its_unstable_mode_moves_most": "H", "hydrogen": [{"nearest_O_Å": 2.582, "its_metals": "Ga at 1.58 Å (3 O)", "other_H_Å": 2.57, "Bader_charge_e": -0.44}, {"nearest_O_Å": 2.41, "its_metals": "Zn at 1.96 Å (4 O), In at 2.23 Å (4 O)", "other_H_Å": 2.57, "Bader_charge_e": -0.45}], "atoms_within_3.5_Å_of_the_moving_H_xyz": "H 0.00 0.00 0.00; Zn -1.45 1.15 0.66; In -0.67 -1.96 0.83; O -1.33 -0.33 1.99; In 0.85 1.92 -1.27; H 1.81 -1.32 1.26; O -1.41 -0.98 -1.92; O -1.25 2.00 -1.20; O 2.53 0.63 -0.78; Ga 2.71 -1.05 -0.02; Zn -2.62 0.58 -1.70; O 1.43 1.49 2.64; O 0.53 -3.38 -0.26; O -3.33 1.00 0.05", "imaginary_wavenumber_cm⁻¹": 437}, "end": {"hydrogen_is": "two H on metals", "hydrogen": [{"nearest_O_Å": 2.696, "its_metals": "Ga at 1.58 Å (3 O)", "other_H_Å": 2.772, "Bader_charge_e": -0.43}, {"nearest_O_Å": 2.548, "its_metals": "Zn at 1.77 Å (4 O), In at 1.86 Å (6 O)", "other_H_Å": 2.772, "Bader_charge_e": -0.42}]}, "end_over_the_start_eV": {"r²SCAN": 0.75, "HSE06": 0.86, "DD-PBE0": 0.85, "HISS": 0.84, "HSE06, relaxed": 0.87}, "barrier_eV": {"r²SCAN": 1.18, "HSE06": 1.33, "DD-PBE0": 1.33, "HISS": 1.42, "HSE06, relaxed": 1.35}, "barrier's_range_across_methods": {"eV": 0.24, "percent_of_their_mean": 18}, "zero-point_change_eV": -0.21, "rates": {"100 °C": {"prefactor_THz": 8000.0, "log10_of_the_rate_per_second": {"DD-PBE0": -2.0, "HISS": -3.2, "HSE06, relaxed": -2.3}, "range_in_decades": 1.2, "H's_rate_over_D's": 5.0}, "250 °C": {"prefactor_THz": 1700.0, "log10_of_the_rate_per_second": {"DD-PBE0": 2.4, "HISS": 1.6, "HSE06, relaxed": 2.2}, "range_in_decades": 0.9, "H's_rate_over_D's": 3.1}, "400 °C": {"prefactor_THz": 760.0, "log10_of_the_rate_per_second": {"DD-PBE0": 4.9, "HISS": 4.3, "HSE06, relaxed": 4.8}, "range_in_decades": 0.7, "H's_rate_over_D's": 2.4}}}, {"hop": "from one H on metal and a hydroxyl to H₂", "saddles_on_the_way": 3, "H_moves_Å": [2.32, 2.76], "film's_change": {"furthest_move": "O by 1.08 Å", "move_over_0.5_Å": "1 O, 1 In and 1 Zn", "bonds_broken": "2 In–O", "bonds_made": "1 In–O and 1 Zn–O"}, "saddle": {"its_unstable_mode_moves_most": "H", "hydrogen": [{"nearest_O_Å": 2.635, "its_metals": "Ga at 1.73 Å (3 O), In at 2.43 Å (4 O)", "other_H_Å": 1.02, "Bader_charge_e": -0.15}, {"nearest_O_Å": 2.475, "its_metals": "In at 1.83 Å (4 O)", "other_H_Å": 1.02, "Bader_charge_e": -0.23}], "atoms_within_3.5_Å_of_the_moving_H_xyz": "H 0.00 0.00 0.00; H -0.87 0.05 -0.54; Ga 1.54 -0.01 -0.77; In -2.15 -1.14 0.00; In 0.76 0.63 2.42; O 1.25 1.63 -1.65; O -0.82 -2.58 -1.14; O 1.42 -1.01 -2.38; O -2.71 0.70 0.98; O 0.13 2.46 1.73; O 3.36 -0.33 -0.29; O 2.29 -0.77 2.38; O -1.97 -2.19 1.81", "imaginary_wavenumber_cm⁻¹": 727}, "end": {"hydrogen_is": "H₂", "hydrogen": [{"nearest_O_Å": 2.394, "other_H_Å": 0.773, "Bader_charge_e": -0.17}, {"nearest_O_Å": 1.764, "other_H_Å": 0.773, "Bader_charge_e": 0.12}], "trapped_electrons": {"of_the_highest_filled_level": "Ga with 3 O has 16% (and gains 0.58 e), In with 3 O has 15% (and gains 0.59 e)", "closest_of_those_metals": "Ga–In at 2.79 Å, against 3.41 in the perfect film"}}, "end_over_the_start_eV": {"r²SCAN": 0.79, "HSE06": 0.9, "DD-PBE0": 0.9, "HISS": 1.05, "HSE06, relaxed": 0.92}, "barrier's_range_across_methods": {"eV": 0.42, "percent_of_their_mean": 21}, "zero-point_change_eV": -0.19, "rates": {"100 °C": {"prefactor_THz": 2700.0, "log10_of_the_rate_per_second": {"DD-PBE0": -12.5, "HISS": -14.8, "HSE06, relaxed": -12.4}, "range_in_decades": 2.4, "H's_rate_over_D's": 5.3}, "250 °C": {"prefactor_THz": 550.0, "log10_of_the_rate_per_second": {"DD-PBE0": -5.2, "HISS": -6.8, "HSE06, relaxed": -5.1}, "range_in_decades": 1.7, "H's_rate_over_D's": 3.3}, "400 °C": {"prefactor_THz": 250.0, "log10_of_the_rate_per_second": {"DD-PBE0": -1.1, "HISS": -2.4, "HSE06, relaxed": -1.0}, "range_in_decades": 1.3, "H's_rate_over_D's": 2.5}}, "notes": ["At the saddle, in r²SCAN, the highest filled level lies over the conduction edge or within 0.3 eV of it, so in a larger cell the band may take its electrons."]}], "notes": ["At the start, in r²SCAN and HSE06, the highest filled level lies over the conduction edge or within 0.3 eV of it, so in a larger cell the band may take its electrons."]}], "note_on_the_runs": "A run of rough relaxations has up to four, with the time of all and the steps of the longest.", "run_times": ["rough r²SCAN relaxations of a search, in our DFT code, 16 runs (163 atoms): 311 to 602 s each on 8 vCPUs (AMD EPYC).", "rough r²SCAN bands, with their saddles and descents, in our DFT code, 24 runs (163 atoms): 275 to 3,094 s each on 8 vCPUs (AMD EPYC, Intel Xeon).", "r²SCAN saddle search and single point, in our DFT code, 4 runs (163 atoms): 307 to 605 s each on 8 vCPUs (AMD EPYC).", "single points in HSE06, DD-PBE0, HISS, with the search for lower states, in our DFT code, 6 runs (163 atoms): 36 to 109 s each on one H200.", "HSE06 saddle search and single point, in our DFT code, 3 runs (163 atoms): 33 to 38 s each on one H200.", "r²SCAN relaxation and single point, in our DFT code, 3 runs (163 atoms): 215 to 320 s each on 8 vCPUs (AMD EPYC).", "HSE06 relaxation and single point, in our DFT code, 3 runs (163 atoms): 20 to 22 s each on one H200.", "the whole cell's rough r²SCAN force constants, by finite differences, in our DFT code, 4 runs (163 atoms): 149 to 195 s each on one H200.", "the whole cell's rough r²SCAN force constants, by finite differences, in our DFT code (163 atoms): 188 s on one H100.", "single points in r²SCAN, HSE06, DD-PBE0, HISS, with the search for lower states, in our DFT code, 2 runs (163 atoms): 39 to 45 s each on one H100."]}